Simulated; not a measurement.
{"formula": "Ba2MnS3F2", "space_group": "Pnma", "property": "magnetic ground state among collinear orders", "method": {"name": "r²SCAN", "program": "dft", "known_error": "On insulators without a U in our tests, it told rightly whether a magnet has a net moment or is an antiferromagnet in 124 of 135, missed measured ordered moments by 0.4 μB on average, and gave an order to 9 of 22 that really have none. Its competing phases and elements may have used one too. Put on one zero, their energies agreed within 0.13 meV per atom in nine of ten, but about one magnetic run in fifty ended in another state."}, "notes": ["The moments are spins alone, and a site's is that within a sphere whose radius is about 0.4 of its atom's shortest bond.", "A label such as S1 counts that element's sites, in the structure's order."], "caution": "Some of these results are doubtful; see the notes after them.", "values": {"magnetic_order": "ferromagnetic", "kind_of_order_is_decided_in_this_method": false, "net_moment_μB_per_formula_unit": 3.0, "magnetisation_T": 0.19, "site_moments_μB": {"Mn": 2.78, "S1": -0.04, "S2": -0.04}, "list_of_orders": [{"order": "parallel spins", "energy_meV_per_magnetic_atom": 0}, {"order": "spins opposed in none of the Mn–Mn pairs at 3.48 Å, none at 5.67 Å and half at 9.59 Å", "energy_meV_per_magnetic_atom": 0.1}, {"order": "spins opposed in none of the Mn–Mn pairs at 3.48 Å, none at 5.67 Å and all at 9.59 Å", "energy_meV_per_magnetic_atom": 0.2}, {"order": "spins opposed in none of the Mn–Mn pairs at 3.48 Å, all at 5.67 Å and half at 9.59 Å", "energy_meV_per_magnetic_atom": 3.1}, {"order": "spins opposed in all of the Mn–Mn pairs at 3.48 Å, all at 5.67 Å and none at 9.59 Å", "energy_meV_per_magnetic_atom": 35}]}, "structure": {"cell": {"a": 6.251, "b": 18.569, "c": 6.265}, "sites": [["Ba", "8d", 0.2478, 0.0798, 0.001], ["Mn", "4c", 0.3565, 0.25, 0.372], ["S", "4c", 0.2077, 0.25, 0.0462], ["S", "8d", 0.25, 0.149, 0.5016], ["F", "8d", 0.0009, 0.0011, 0.748]], "relaxed_in": "r²SCAN", "starting_structure": "a guess, made by putting other elements into another crystal's structure, and relaxing or resizing it with learned potentials"}, "ground_state": {"method": "r²SCAN", "program": "dft", "energy_above_hull_meV_per_atom": 76}, "notes_on_the_results": {"notes": ["By their coarse meshes of k-points, the list's energies can be several meV off.", "The magnetic order is undecided, since the lowest states are too close to rank with confidence. One of them has opposed spins and no net moment, and the values are for another.", "This is the lowest state found from 18 collinear starts. The list's distances and energies, per Mn, are from rougher runs with fewer k-points, on the structure relaxed from parallel spins. In the rougher runs, an opposed order at +3.1 meV per Mn has a gap in r²SCAN that is 0.10 eV wider than parallel spins'. The list leaves out further states, from +9.7 up.", "Without a U, the gap in r²SCAN of a compound with moments on an open d shell can be several times too narrow."]}}